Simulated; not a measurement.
{"series": "Paramagnetic pairs with In on a site of Ga in wurtzite GaN, at the charge +2", "what_changes": "its partner (a small v is a vacancy)", "about": "These values are gathered from the members' own records, and the series may have further members that aren't given here. A pair of members is compared in the methods that have both. The methods disagree on it if two put it in opposite orders, each by more than any stated margin, and it's otherwise too close to tell if one is within that margin. Signs are counted likewise. A percentage is null where the mean size is within the margin. Agreement between methods doesn't show that they're right.", "quantities": [{"quantity": "the principal hyperfine coupling of ⁶⁹Ga, for the shell and along the axis where it's largest in HSE06, in MHz", "methods_and_checks": ["These are calculated by DFT in VASP, in HSE06, a dielectric-dependent PBE0, r²SCAN and PBEsol, all at HSE06's static structure, with no spin–orbit coupling. Even in the hybrids, a small isotropic part can be off by tens of per cent or more for that reason, as each record's tests on radicals show. Each cell has one k-point. For the same spin density a coupling goes as 1/S. Against measured couplings, HSE06's median error in size was 7% for nuclei other than transition-metal guests' own, which passed our check, and 39% for those, which missed it: d³ and d⁵ ions were too small, and the d⁷ and d⁸ ions of Co, Ni and Cu too large."], "members": [{"member": "Mn_Ga, S = 1", "HSE06": 30.8, "DD-PBE0": 29.0, "r²SCAN": 31.7, "PBEsol": 30.0}, {"member": "v_N, S = 1/2", "HSE06": -56.1, "DD-PBE0": -52.4, "PBEsol": -30.6}]}, {"quantity": "the principal hyperfine coupling of ¹⁴N, for the shell and along the axis where it's largest in HSE06, in MHz", "methods_and_checks": ["These are calculated by DFT in VASP, in HSE06, a dielectric-dependent PBE0, r²SCAN and PBEsol, all at HSE06's static structure, with no spin–orbit coupling. Even in the hybrids, a small isotropic part can be off by tens of per cent or more for that reason, as each record's tests on radicals show. Each cell has one k-point. For the same spin density a coupling goes as 1/S. Against measured couplings, HSE06's median error in size was 7% for nuclei other than transition-metal guests' own, which passed our check, and 39% for those, which missed it: d³ and d⁵ ions were too small, and the d⁷ and d⁸ ions of Co, Ni and Cu too large."], "members": [{"member": "Mn_Ga, S = 1", "HSE06": -8.28, "DD-PBE0": -6.51, "r²SCAN": -4.48, "PBEsol": -3.87}, {"member": "v_N, S = 1/2", "note": "In PBEsol this coupling differs between the one k-point and a mesh by 20% of the larger.", "HSE06": 10.4, "DD-PBE0": 10.1, "r²SCAN": 11.3, "PBEsol": 9.08}], "agreement": {"margin": 1.0, "all methods": {"on_each_member's_sign": {"agree": 2, "disagree": 0}, "on_each_pair's_order": {"agree": 1, "disagree": 0}}, "DD-PBE0 against HSE06": {"on_each_member's_sign": {"agree": 2, "disagree": 0}, "on_each_pair's_order": {"agree": 1, "disagree": 0}, "mean_difference": 0.735, "mean_absolute_difference_as_percent_of_the_mean_size": 11.1, "mean_absolute_difference_in_changes_between_members_as_percent_of_their_mean_size": 11.1}, "r²SCAN against HSE06": {"on_each_member's_sign": {"agree": 2, "disagree": 0}, "on_each_pair's_order": {"agree": 1, "disagree": 0}, "mean_difference": 2.35, "mean_absolute_difference_as_percent_of_the_mean_size": 25.2, "mean_absolute_difference_in_changes_between_members_as_percent_of_their_mean_size": 15.5}, "PBEsol against HSE06": {"on_each_member's_sign": {"agree": 2, "disagree": 0}, "on_each_pair's_order": {"agree": 1, "disagree": 0}, "mean_difference": 1.54, "mean_absolute_difference_as_percent_of_the_mean_size": 30.7, "mean_absolute_difference_in_changes_between_members_as_percent_of_their_mean_size": 30.7}}}]}